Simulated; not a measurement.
{"formula": "BaAl4O7", "space_group": "C2/c", "property": "dielectric response", "method": {"name": "r²SCAN perturbation theory, at 0 K", "program": "dft", "known_error": "In our tests against measurements, in r²SCAN, electronic permittivities of main-group and closed-shell compounds were typically 4% too high (65 crystals), and static ones under 20 were 4% off (85, mostly measured at room temperature)."}, "notes": ["The indices and the reflectance, at normal incidence, hold well below the gap and above the vibrations, and the polarisability is by Clausius and Mossotti's relation. A single permittivity is a mean over directions, and the single index and the reflectance follow from the mean electronic permittivity. The principal indices are listed lowest first, and the birefringence is their spread.", "Tensors have x along a and y in the plane of a and b, and a Born tensor is that of the atom at its site's listed position, with a row for each direction of the field. An element's sites are numbered in the structure's order.", "The listed frequencies are harmonic, at Γ and transverse, with each degenerate set given once. Stability away from Γ wasn't calculated.", "The remaining notes are on the crystal's structure and ground state.", "The gap in r²SCAN is typically 20 to 30% too narrow, by our tests."], "values": {"static_permittivity": 7.46, "electronic_permittivity": 2.72, "ionic_permittivity": 4.73, "refractive_index": 1.65, "principal_refractive_indices": [1.632, 1.651, 1.667], "birefringence": 0.035, "reflectance_below_the_gap": 0.06, "electronic_polarisability_Å3_per_formula_unit": 14.4, "static_permittivity_tensor": [[7.33, 0, -0.44], [0, 6.25, 0], [-0.44, 0, 8.79]], "electronic_permittivity_tensor": [[2.68, 0, 0.04], [0, 2.73, 0], [0.04, 0, 2.76]], "born_charges_e": [{"site": "Ba", "mean": 2.59, "tensor": [[2.31, 0, 0.1], [0, 2.77, 0], [0.12, 0, 2.7]]}, {"site": "Al1", "mean": 2.62, "tensor": [[2.64, -0.02, 0.03], [-0.08, 2.55, 0.01], [0, -0.05, 2.68]]}, {"site": "Al2", "mean": 2.55, "tensor": [[2.51, -0.1, 0.06], [-0.09, 2.51, -0.08], [0.09, -0.07, 2.63]]}, {"site": "O1", "mean": -1.85, "tensor": [[-2.18, 0, -0.1], [0, -1.83, 0], [-0.07, 0, -1.56]]}, {"site": "O2", "mean": -1.87, "tensor": [[-1.76, 0, 0.22], [0.01, -1.72, 0.18], [0.2, 0.18, -2.13]]}, {"site": "O3", "mean": -1.84, "tensor": [[-1.37, 0.14, -0.2], [0.19, -2.41, -0.09], [-0.21, -0.05, -1.74]]}, {"site": "O4", "mean": -1.83, "tensor": [[-2.09, 0.27, -0.11], [0.25, -1.39, -0.22], [-0.11, -0.22, -2.01]]}], "infrared_active_frequencies_cm-1": [88, 133, 140, 158, 177, 179, 204, 250, 271, 301, 305, 311, 333, 355, 366, 380, 403, 440, 516, 545, 569, 614, 629, 667, 679, 718, 727, 742, 831, 869, 928, 932, 979], "permittivity_that_each_adds": [1.05, 0.56, 0.72, 0.01, 0.0, 0.11, 0.09, 0.01, 0.23, 0.06, 0.11, 0.02, 0.01, 0.08, 0.33, 0.0, 0.05, 0.2, 0.07, 0.13, 0.0, 0.07, 0.01, 0.01, 0.2, 0.01, 0.05, 0.23, 0.12, 0.04, 0.03, 0.12, 0.0], "other_optical_frequencies_cm-1": [71, 92, 98, 129, 130, 157, 186, 189, 217, 231, 239, 255, 265, 308, 332, 341, 374, 380, 386, 419, 420, 551, 555, 603, 639, 643, 658, 679, 704, 738, 773, 831, 869, 893, 935, 961], "highest_polar_longitudinal_frequency_cm-1": 1019}, "structure": {"cell": {"a": 13.201, "b": 9.247, "c": 5.614, "beta": 104.46}, "sites": [["Ba", "4e", 0, 0.1977, 0.25], ["Al", "8f", 0.1239, 0.4351, 0.7849], ["Al", "8f", 0.1736, 0.085, 0.7943], ["O", "4e", 0, 0.4934, 0.25], ["O", "8f", 0.1246, 0.0287, 0.0413], ["O", "8f", 0.1336, 0.2582, 0.6976], ["O", "8f", 0.1878, 0.4488, 0.1092]], "relaxed_in": "r²SCAN", "starting_structure": "a guess, made by putting other elements into another crystal's structure, and relaxing or resizing it with learned potentials"}, "ground_state": {"method": "r²SCAN", "program": "dft", "energy_above_hull_meV_per_atom": 17, "magnetic_order": "none"}, "notes_on_the_results": {"notes": ["Of the 4.73 that the ions add to the mean permittivity, 1.05 comes from the vibration at 88 cm⁻¹ (kinetic energy 55% Ba, 29% O and 16% Al), 0.72 from that at 140 cm⁻¹ (54% Ba, 33% O and 13% Al) and 0.56 from that at 133 cm⁻¹ (61% Ba, 22% O and 17% Al). The polar vibrations' mean frequency, weighted by what each adds and taken over inverse squares, is 146 cm⁻¹.", "The lowest optical vibration's kinetic energy is 90% Ba, and the highest one's 77% O and 23% Al.", "The structure's symmetry forbids piezoelectricity."]}, "run_times": {"this_property": ["r²SCAN DFPT Γ-point phonons, permittivity and Born charges with their ground state (24 atoms, 32 k-points, further k-points of its own for the field's response): 46 s on 16 vCPUs (AMD EPYC)."]}}